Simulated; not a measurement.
{"series": "Adsorption of the compounds MCl4 on GaAs(100)-(2×2), ending in As–S pairs", "what_changes": "the central atom M", "about": "These values are gathered from the members' own records, and the series may have further members that aren't given here. A pair of members is compared in the methods that have both. The methods disagree on it if two put it in opposite orders, each by more than any stated margin, and it's otherwise too close to tell if one is within that margin. Signs are counted likewise. A percentage is null where the mean size is within the margin. Agreement between methods doesn't show that they're right.", "quantities": [{"quantity": "adsorption energy, in eV", "methods_and_checks": ["Plane-wave PAW DFT, with one adsorbate in a periodic slab's cell. A learned potential proposed the poses, r²SCAN+rVV10 relaxed the best, and the other functionals took its lowest structure, which they relaxed again on metals and left as it was elsewhere, so another form may be lower in them. Each value is for the lowest structure found in which the adsorbate stays whole, counted from the clean slab and the free adsorbate, and is negative for binding. A member that reacted in every start, or in effect in its lowest structure, is missing. Reactions weren't searched for and no barrier was calculated, so a member with no remark on a lower product may be only metastable too. Members can also differ in their cell, as each one's coverage shows, and unlike surfaces in their slab's thickness and in how fully they're ended."], "members": [{"member": "SiCl4", "note": "0.8 per nm²; no bond to the surface; its class is unchecked against measurements", "r²SCAN+rVV10": -0.51, "rev-vdW-DF2": -0.46, "RPBE-D3": -0.5, "HSE06-D3": -0.71, "ωB97M-V": -0.63}, {"member": "TiCl4", "note": "0.8 per nm²; Ti bonded to the surface's As at 2.75 Å; its class is unchecked against measurements", "r²SCAN+rVV10": -0.68, "rev-vdW-DF2": -0.56, "RPBE-D3": -0.57, "HSE06-D3": -0.96, "ωB97M-V": -0.7}, {"member": "ZrCl4", "note": "0.8 per nm²; Zr bonded to the surface's S at 2.95 Å; its class is unchecked against measurements", "r²SCAN+rVV10": -0.92, "rev-vdW-DF2": -0.82, "RPBE-D3": -0.87, "HSE06-D3": -1.22, "ωB97M-V": -1.08}, {"member": "HfCl4", "note": "0.8 per nm²; Hf bonded to the surface's S at 2.92 Å; its class is unchecked against measurements", "r²SCAN+rVV10": -0.89, "rev-vdW-DF2": -0.79, "RPBE-D3": -0.83, "HSE06-D3": -1.18, "ωB97M-V": -1.06}], "agreement": {"margin": 0.05, "all methods": {"on_each_member's_sign": {"agree": 4, "disagree": 0}, "on_each_pair's_order": {"agree": 5, "disagree": 0, "too_close_to_tell": 1}}, "rev-vdW-DF2 against r²SCAN+rVV10": {"on_each_member's_sign": {"agree": 4, "disagree": 0}, "on_each_pair's_order": {"agree": 5, "disagree": 0, "too_close_to_tell": 1}, "mean_difference": 0.0925, "mean_absolute_difference_as_percent_of_the_mean_size": 12.3, "mean_absolute_difference_in_changes_between_members_as_percent_of_their_mean_size": 14.6}, "RPBE-D3 against r²SCAN+rVV10": {"on_each_member's_sign": {"agree": 4, "disagree": 0}, "on_each_pair's_order": {"agree": 5, "disagree": 0, "too_close_to_tell": 1}, "mean_difference": 0.0575, "mean_absolute_difference_as_percent_of_the_mean_size": 7.7, "mean_absolute_difference_in_changes_between_members_as_percent_of_their_mean_size": 21.5}, "HSE06-D3 against r²SCAN+rVV10": {"on_each_member's_sign": {"agree": 4, "disagree": 0}, "on_each_pair's_order": {"agree": 5, "disagree": 0, "too_close_to_tell": 1}, "mean_difference": -0.267, "mean_absolute_difference_as_percent_of_the_mean_size": 35.7, "mean_absolute_difference_in_changes_between_members_as_percent_of_their_mean_size": 21.5}, "ωB97M-V against r²SCAN+rVV10": {"on_each_member's_sign": {"agree": 4, "disagree": 0}, "on_each_pair's_order": {"agree": 5, "disagree": 0, "too_close_to_tell": 1}, "mean_difference": -0.117, "mean_absolute_difference_as_percent_of_the_mean_size": 15.7, "mean_absolute_difference_in_changes_between_members_as_percent_of_their_mean_size": 34.0}}}]}